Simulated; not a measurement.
{"material": "Ia-3 Mg₃P₂(110) on F-43m InP(110)", "family": "junctions of semiconductors and insulators", "design": {"substrate": "InP", "film": "Mg3P2", "fit": 1}, "method": "One abrupt interface between two stoichiometric slabs in vacuum, at 0 K, with the film strained to the substrate. Indices are on the axes of each space group's standard setting. Each crystal was relaxed beforehand in r²SCAN+rVV10 in VASP. The learned potential PET-MAD ranked its faces and endings, and with D3 chose the arrangement, and but for magnetic metals and some other magnets set the film's thinning and inner displacements and each slab's far face, which DFT holds as they are. r²SCAN+rVV10 in our DFT code (PAW, 480 eV, dipole correction) relaxed up to 6 Å on each side of the interface, and the same atoms of each slab alone, for up to three pairs of endings. The values are those of the pair with the highest work of separation less the cost of its two cuts, which is the potential's less what the bare slabs gain in DFT. Band edges are those of the unstrained bulk crystals in HSE06, plus any spin–orbit shift from r²SCAN in VASP, lined up by the atoms' potentials in each slab's middle, and followed to the interface along any field there.", "check_against_measurements": {"summary": "The valence offsets were compared with published measurements on 103 pairs, whatever face was measured, and the conduction offsets on 40, many of them derived from measured gaps. They were 0.91 and 0.93 eV off (root mean square). Half of the valence offsets were within 0.38 eV, but 19 missed by over 1 eV, and the worst by 3.9 eV. Sorted afterwards, those with a face that is said to be made neutral by a partly filled plane, or with a warning of a field, did no better than predicting no change, and those with a gap of over 6 eV were about 1.2 eV off. The work and the dipole are unchecked. About a fifth of the library was added after this comparison: most of its magnets, ordered alloys and semimetals, every crystal of over 24 atoms, and those with Pr, Nd or a noble gas.", "properties": {"valence offset": {"bar": "missed, with a mean error in a change of 0.92 eV, against a bar of 0.35 and 1.76 for predicting no change", "least_change_taken_as_resolved": "0.95 eV"}, "conduction offset": {"bar": "missed, with a mean error in a change of 0.70 eV, against a bar of 0.35 and 1.42 for predicting no change", "least_change_taken_as_resolved": "0.95 eV"}}}, "known_limit": "Our DFT code often warns that a k-mesh, which is shifted off Γ, lacks the crystal's symmetry. For 107 bulk crystals with that warning, the HSE06 gaps were within 0.1 eV of VASP's. Its effect on the slabs is untested.", "warnings": ["Only those faces of Mg₃P₂ that have small cells were tried, so it may have one of lower energy.", "Nothing tests how far the two crystals would react in time, or whether this interface could be grown. Other faces, endings or oxygen contents can give very different values."], "substrate": {"formula": "InP", "space_group": "F-43m", "lattice_lengths_A": [5.886, 5.886, 5.886], "face": "(110)", "cells_in_the_ending": 1, "outer_planes_before_relaxing": "InP, InP at 2.1 Å", "on_the_relaxed_bare_face": "each element's outermost atom lies at a depth of 0.0 Å for P and 0.7 Å for In", "hse06_gap_eV": 1.38, "r2scan_rvv10_gap_without_spin_orbit_coupling_eV": 1.06, "spin_orbit_coupling_included": true, "bare_ionisation_energy_eV": 5.61, "bare_electron_affinity_eV": 4.23}, "film": {"formula": "Mg3P2", "space_group": "Ia-3", "lattice_lengths_A": [11.969, 11.969, 11.969], "face": "(110)", "cells_in_the_ending": 1, "outer_planes_before_relaxing": "Mg₄P₃, Mg₂P at 0.4 Å, Mg₃P₃ at 2.2 Å, Mg₃P at 2.5 Å", "on_the_relaxed_bare_face": "each element's outermost atom lies at a depth of 0.0 Å for P and 0.3 Å for Mg", "note": "The lattice lengths are the unstrained crystal's, and the bare levels the strained film's.", "hse06_gap_eV": 2.23, "r2scan_rvv10_gap_without_spin_orbit_coupling_eV": 1.91, "spin_orbit_coupling_included": false, "bare_ionisation_energy_eV": 5.49, "bare_electron_affinity_eV": 3.26}, "fit": "1 cell of Mg₃P₂(110) on 4 of InP(110), with [1-1-1] along [1-1-1], in 98.0 Å² and 188 atoms; the film is strained by −1.6% and −1.6% in the plane and +1.1% along its normal", "values": {"valence_offset_eV": -0.48, "conduction_offset_eV": 0.37, "work_of_separation_J_per_m2": 1.65, "shortest_distance_across_A": 2.48, "interface_dipole_eV": -0.6, "alignment": "straddling (type I), with the lower conduction edge in InP and the higher valence edge in InP"}, "standard_errors": {}, "definitions": {"valence_offset_eV": "The film's valence edge less the substrate's.", "conduction_offset_eV": "The film's conduction edge less the substrate's.", "work_of_separation_J_per_m2": "The energy to part the interface into two relaxed slabs, with the film still strained.", "shortest_distance_across_A": "The shortest distance between an atom of the substrate and one of the film.", "interface_dipole_eV": "How far joining raises the film's levels against the substrate's, from where a common vacuum level puts them."}, "search": ["the learned potential PET-MAD, with D3's dispersion, relaxed 32 placings of 2 pairs of endings, and has a work of separation of 1.69 J/m² for this one", "InP ends, before relaxing and in one cell of its face, in InP, InP at 2.1 Å", "Mg₃P₂ ends, before relaxing and in one cell of its face, in Mg₄P₃, Mg₂P at 0.4 Å, Mg₃P₃ at 2.2 Å, Mg₃P at 2.5 Å"], "other_endings": ["in the same DFT with Mg₃P₂ ending in Mg₃P₃, Mg₃P at 0.5 Å, Mg₄P₃ at 2.3 Å, Mg₂P at 2.5 Å, which ranks 0.10 J/m² behind: valence offset −0.46 eV, conduction offset +0.39 eV, dipole −0.68 eV and work of separation 1.54 J/m², with a bare ionisation energy of 5.39 eV for Mg₃P₂ and Mg–P nearest across (its joined cell's furthest atom, of In, moved 0.23 Å)"], "bonding": "shortest distance across 2.48 Å (Mg–P, the film's atom first); contacts within 1.17 times their covalent radii and 0.7 Å of both atoms' shortest: Mg–P 6.1 per nm² at 2.48–2.67 Å, P–In 4.1 per nm² at 2.54–2.68 Å, Mg–In 2.0 per nm² at 3.18–3.20 Å", "structure": {"cell_A": [[8.324, 5.886, 0.0], [-8.324, 5.886, 0.0], [0.0, 0.0, 56.0]], "symbols": "In P In P In P In P In P In P In P In P In P In P In P In P In P In P In P In P In P In P In P In P In P In P In P In P In P In P In P In P In P In P In P In P In P In P In P In P In P In P In P In P In P In P In P In P Mg Mg P Mg P P Mg P Mg Mg P Mg Mg Mg P P Mg Mg Mg P Mg Mg P Mg P P Mg P Mg Mg P Mg Mg Mg P P Mg Mg Mg P Mg Mg P Mg P P Mg P Mg Mg P Mg Mg Mg P P Mg Mg Mg P Mg Mg P Mg P P Mg P Mg Mg P Mg Mg Mg P P Mg Mg Mg P Mg Mg P Mg P P Mg P Mg Mg P Mg Mg Mg P P Mg Mg Mg P", "substrate_atoms": 88, "positions_from_the_learned_potential_A": [[-4.16, 5.47, 7.35], [-2.08, 10.12, 6.69], [-2.08, 8.82, 8.91], [-4.16, 7.35, 9.01], [-4.16, 5.87, 11.1], [-2.08, 10.27, 11.04], [-2.08, 8.83, 13.15], [-4.16, 7.36, 13.15], [-4.16, 5.89, 15.23], [-2.08, 10.3, 15.23], [-2.08, 8.83, 17.31], [-4.16, 7.36, 17.31], [-4.16, 5.89, 19.39], [-2.08, 10.3, 19.39], [-2.08, 8.83, 21.47], [-4.16, 7.36, 21.47], [-4.16, 5.89, 23.56], [6.23, 4.4, 23.56], [-2.08, 8.8, 25.63], [-4.18, 7.35, 25.65], [-4.13, 5.8, 27.67], [-2.11, 10.22, 27.76], [-0.0, 11.35, 7.35], [2.08, 4.23, 6.69], [2.08, 2.93, 8.91], [0.0, 1.47, 9.01], [0.0, 11.75, 11.1], [2.08, 4.38, 11.04], [2.08, 2.94, 13.15], [0.0, 1.47, 13.15], [0.0, 0.0, 15.23], [2.08, 4.41, 15.23], [2.08, 2.94, 17.31], [0.0, 1.47, 17.31], [0.0, 0.0, 19.39], [2.08, 4.41, 19.39], [2.08, 2.94, 21.47], [0.0, 1.47, 21.47], [-0.01, 11.74, 23.52], [2.08, 4.41, 23.54], [2.08, 2.96, 25.62], [-0.01, 1.49, 25.55], [-0.01, 11.7, 27.5], [2.07, 4.38, 27.69], [-0.0, 5.47, 7.35], [2.08, 10.12, 6.69], [2.08, 8.82, 8.91], [0.0, 7.35, 9.01], [0.0, 5.87, 11.1], [2.08, 10.27, 11.04], [2.08, 8.83, 13.15], [0.0, 7.36, 13.15], [0.0, 5.89, 15.23], [2.08, 10.3, 15.23], [2.08, 8.83, 17.31], [0.0, 7.36, 17.31], [0.0, 5.89, 19.39], [2.08, 10.3, 19.39], [2.08, 8.83, 21.47], [0.0, 7.36, 21.47], [-0.0, 5.89, 23.56], [2.08, 10.29, 23.57], [2.07, 8.81, 25.65], [-0.0, 7.34, 25.65], [-0.0, 5.84, 27.72], [2.08, 10.22, 27.82], [4.16, 5.47, 7.35], [-2.08, 4.23, 6.69], [-2.08, 2.93, 8.91], [4.16, 7.35, 9.01], [4.16, 5.87, 11.1], [-2.08, 4.38, 11.04], [-2.08, 2.94, 13.15], [4.16, 7.36, 13.15], [4.16, 5.89, 15.23], [-2.08, 4.41, 15.23], [-2.08, 2.94, 17.31], [4.16, 7.36, 17.31], [4.16, 5.89, 19.39], [-2.08, 4.41, 19.39], [-2.08, 2.94, 21.47], [4.16, 7.36, 21.47], [4.15, 5.89, 23.55], [-2.08, 4.42, 23.55], [-2.09, 2.97, 25.65], [4.16, 7.37, 25.61], [4.11, 5.85, 27.64], [-2.07, 4.37, 27.75], [-4.29, 8.43, 49.12], [0.04, 2.41, 49.13], [-1.86, 3.89, 49.31], [-0.12, 9.07, 48.87], [2.02, 3.95, 49.06], [2.1, 9.84, 49.12], [-4.01, 4.84, 48.84], [-2.37, 9.96, 48.89], [3.89, 5.49, 48.6], [-0.05, 5.34, 48.54], [-4.33, 6.84, 47.2], [2.3, 8.33, 47.12], [-2.13, 2.81, 47.06], [-6.53, 5.45, 47.11], [-0.01, 1.27, 46.88], [-0.02, 7.24, 46.96], [6.45, 5.51, 46.81], [2.12, 2.73, 46.76], [-2.33, 8.3, 46.79], [4.33, 6.95, 46.67], [-0.1, 5.55, 45.04], [-4.06, 5.62, 44.99], [2.24, 9.92, 44.98], [4.0, 5.23, 44.8], [-2.11, 9.87, 44.77], [-2.1, 4.0, 44.77], [0.12, 8.68, 44.72], [1.87, 3.98, 44.58], [-0.16, 2.37, 44.56], [4.19, 8.37, 44.51], [-0.21, 6.96, 42.86], [6.42, 5.6, 42.78], [-6.34, 5.2, 42.78], [-2.38, 8.36, 42.74], [-4.19, 6.65, 42.64], [4.13, 6.69, 42.64], [2.32, 2.47, 42.54], [-2.04, 5.2, 42.51], [1.84, 5.6, 42.5], [0.15, 1.06, 42.43], [4.07, 8.37, 40.78], [0.1, 8.25, 40.72], [-1.94, 9.86, 40.72], [-0.17, 2.77, 40.55], [2.05, 9.89, 40.5], [2.05, 4.01, 40.5], [4.27, 5.24, 40.46], [-2.29, 4.03, 40.29], [-4.33, 5.64, 40.28], [0.03, 11.41, 40.23], [3.95, 6.95, 38.58], [2.26, 2.41, 38.5], [-2.18, 8.7, 38.5], [1.78, 5.54, 38.46], [-0.03, 7.24, 38.36], [-0.03, 1.32, 38.37], [-1.85, 5.54, 38.27], [2.11, 8.7, 38.23], [-2.32, 2.41, 38.23], [-4.01, 6.94, 38.15], [-0.1, 11.42, 36.5], [4.26, 5.64, 36.45], [2.23, 4.03, 36.44], [-4.33, 5.24, 36.27], [-2.11, 4.0, 36.23], [-2.11, 9.89, 36.22], [0.1, 2.78, 36.18], [1.87, 9.87, 36.01], [-0.16, 8.26, 36.0], [-4.13, 8.37, 35.95], [-0.21, 1.07, 34.31], [-1.89, 5.59, 34.22], [1.96, 5.21, 34.25], [-2.38, 2.48, 34.18], [4.12, 6.67, 34.12], [-4.18, 6.69, 34.07], [2.32, 8.37, 34.0], [6.27, 5.22, 33.99], [-6.47, 5.61, 33.96], [0.15, 6.97, 33.88], [-4.25, 8.39, 32.24], [0.08, 2.35, 32.18], [-1.91, 3.97, 32.14], [-0.14, 8.67, 32.0], [2.03, 3.97, 32.01], [2.09, 9.9, 31.96], [-4.01, 5.26, 31.88], [-2.3, 9.92, 31.81], [3.92, 5.67, 31.79], [0.04, 5.54, 31.68], [-4.33, 7.03, 29.97], [2.17, 8.45, 29.78], [-2.15, 2.95, 29.81], [-6.51, 5.67, 30.12], [-0.02, 1.41, 29.73], [-0.02, 7.23, 29.85], [6.38, 5.71, 30.03], [2.1, 2.9, 29.68], [-2.21, 8.43, 29.65], [4.3, 7.16, 29.81]], "relaxed_positions_A": [[-4.16, 5.47, 7.35], [-2.08, 10.12, 6.69], [-2.08, 8.82, 8.91], [-4.16, 7.35, 9.01], [-4.16, 5.87, 11.1], [-2.08, 10.27, 11.04], [-2.08, 8.83, 13.15], [-4.16, 7.36, 13.15], [-4.16, 5.89, 15.23], [-2.08, 10.3, 15.23], [-2.08, 8.83, 17.31], [-4.16, 7.36, 17.31], [-4.16, 5.89, 19.39], [-2.08, 10.3, 19.39], [-2.08, 8.83, 21.47], [-4.16, 7.36, 21.47], [-4.16, 5.89, 23.56], [6.23, 4.41, 23.56], [-2.08, 8.8, 25.62], [-4.18, 7.36, 25.65], [-4.14, 5.8, 27.68], [-2.1, 10.22, 27.76], [-0.0, 11.35, 7.35], [2.08, 4.23, 6.69], [2.08, 2.93, 8.91], [0.0, 1.47, 9.01], [0.0, 11.75, 11.1], [2.08, 4.38, 11.04], [2.08, 2.94, 13.15], [0.0, 1.47, 13.15], [0.0, 0.0, 15.23], [2.08, 4.41, 15.23], [2.08, 2.94, 17.31], [0.0, 1.47, 17.31], [0.0, 0.0, 19.39], [2.08, 4.41, 19.39], [2.08, 2.94, 21.47], [0.0, 1.47, 21.47], [-0.01, 11.75, 23.52], [2.08, 4.42, 23.54], [2.08, 2.97, 25.63], [-0.01, 1.5, 25.55], [-0.0, 11.7, 27.5], [2.07, 4.38, 27.7], [-0.0, 5.47, 7.35], [2.08, 10.12, 6.69], [2.08, 8.82, 8.91], [0.0, 7.35, 9.01], [0.0, 5.87, 11.1], [2.08, 10.27, 11.04], [2.08, 8.83, 13.15], [0.0, 7.36, 13.15], [0.0, 5.89, 15.23], [2.08, 10.3, 15.23], [2.08, 8.83, 17.31], [0.0, 7.36, 17.31], [0.0, 5.89, 19.39], [2.08, 10.3, 19.39], [2.08, 8.83, 21.47], [0.0, 7.36, 21.47], [-0.0, 5.89, 23.55], [2.08, 10.3, 23.57], [2.07, 8.81, 25.65], [-0.0, 7.34, 25.65], [-0.0, 5.85, 27.73], [2.07, 10.22, 27.82], [4.16, 5.47, 7.35], [-2.08, 4.23, 6.69], [-2.08, 2.93, 8.91], [4.16, 7.35, 9.01], [4.16, 5.87, 11.1], [-2.08, 4.38, 11.04], [-2.08, 2.94, 13.15], [4.16, 7.36, 13.15], [4.16, 5.89, 15.23], [-2.08, 4.41, 15.23], [-2.08, 2.94, 17.31], [4.16, 7.36, 17.31], [4.16, 5.89, 19.39], [-2.08, 4.41, 19.39], [-2.08, 2.94, 21.47], [4.16, 7.36, 21.47], [4.15, 5.89, 23.55], [-2.08, 4.42, 23.55], [-2.1, 2.98, 25.65], [4.17, 7.37, 25.61], [4.12, 5.86, 27.65], [-2.07, 4.38, 27.76], [-4.28, 8.43, 49.17], [0.04, 2.41, 49.17], [-1.86, 3.89, 49.35], [-0.11, 9.07, 48.91], [2.03, 3.95, 49.11], [2.11, 9.84, 49.16], [-4.0, 4.84, 48.88], [-2.36, 9.95, 48.93], [3.9, 5.49, 48.64], [-0.04, 5.34, 48.58], [-4.32, 6.84, 47.24], [2.3, 8.33, 47.16], [-2.13, 2.8, 47.1], [-6.52, 5.44, 47.15], [-0.01, 1.27, 46.92], [-0.02, 7.24, 47.0], [6.46, 5.5, 46.86], [2.12, 2.73, 46.8], [-2.33, 8.3, 46.83], [4.33, 6.95, 46.71], [-0.1, 5.55, 45.08], [-4.06, 5.62, 45.03], [2.25, 9.92, 45.02], [4.01, 5.23, 44.84], [-2.11, 9.87, 44.81], [-2.1, 4.0, 44.81], [0.13, 8.67, 44.77], [1.88, 3.97, 44.62], [-0.16, 2.37, 44.6], [4.2, 8.36, 44.55], [-0.2, 6.95, 42.9], [6.43, 5.59, 42.82], [-6.33, 5.2, 42.82], [-2.37, 8.36, 42.78], [-4.18, 6.65, 42.68], [4.14, 6.69, 42.68], [2.33, 2.47, 42.59], [-2.04, 5.2, 42.55], [1.85, 5.6, 42.55], [0.16, 1.06, 42.47], [4.07, 8.37, 40.82], [0.1, 8.25, 40.76], [-1.93, 9.86, 40.76], [-0.16, 2.77, 40.59], [2.05, 9.89, 40.55], [2.06, 4.0, 40.54], [4.27, 5.24, 40.5], [-2.28, 4.03, 40.33], [-4.32, 5.64, 40.32], [0.04, 11.41, 40.27], [3.96, 6.95, 38.62], [2.26, 2.41, 38.55], [-2.18, 8.69, 38.54], [1.79, 5.54, 38.5], [-0.03, 7.24, 38.4], [-0.03, 1.32, 38.41], [-1.84, 5.53, 38.31], [2.12, 8.7, 38.27], [-2.31, 2.41, 38.27], [-4.01, 6.94, 38.19], [-0.09, 11.41, 36.54], [4.27, 5.64, 36.49], [2.24, 4.03, 36.48], [-4.32, 5.23, 36.31], [-2.11, 4.0, 36.27], [-2.11, 9.89, 36.27], [0.11, 2.77, 36.22], [1.88, 9.87, 36.05], [-0.16, 8.25, 36.04], [-4.12, 8.36, 35.99], [-0.21, 1.07, 34.34], [-1.87, 5.59, 34.24], [1.96, 5.2, 34.28], [-2.39, 2.48, 34.21], [4.12, 6.65, 34.15], [-4.17, 6.69, 34.11], [2.33, 8.37, 34.02], [6.27, 5.21, 34.01], [-6.47, 5.61, 33.98], [0.16, 6.97, 33.9], [-4.25, 8.39, 32.27], [0.09, 2.34, 32.2], [-1.91, 3.96, 32.17], [-0.14, 8.67, 32.01], [2.03, 3.96, 32.03], [2.09, 9.91, 31.97], [-4.0, 5.25, 31.9], [-2.3, 9.92, 31.82], [3.91, 5.66, 31.8], [0.05, 5.53, 31.68], [-4.33, 7.03, 29.99], [2.17, 8.44, 29.77], [-2.14, 2.96, 29.82], [-6.5, 5.67, 30.12], [-0.02, 1.41, 29.74], [-0.03, 7.23, 29.86], [6.38, 5.72, 30.02], [2.1, 2.91, 29.68], [-2.22, 8.43, 29.64], [4.3, 7.16, 29.83]], "largest_force_eV_per_A": 0.016}, "run_times": ["structure search with the learned potential PET-MAD and D3 (188 atoms): 351 s on 16 vCPUs (AMD EPYC).", "r²SCAN+rVV10 potentials and edges of a bulk crystal in our DFT code, 2 runs (2 to 40 atoms): 13 to 16 s each on 16 vCPUs (Intel Xeon).", "HSE06 band edges of a bulk crystal in our DFT code, 2 runs (2 to 40 atoms): 19 to 53 s each on 16 vCPUs (Intel Xeon).", "r²SCAN+rVV10 relaxation of a slab in our DFT code, 5 runs (88 to 188 atoms): 51 to 221 s each on 16 vCPUs (AMD EPYC).", "r²SCAN+rVV10 single point of a slab in our DFT code, 5 runs (88 to 188 atoms): 44 to 201 s each on 16 vCPUs (AMD EPYC, Intel Xeon)."]}